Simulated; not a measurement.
{"series": "Thermal ALD on IrAl(110) with AlCl3 and then H2", "what_changes": "the metal's precursor", "about": "These values are gathered from the members' own records, and the series may have further members that aren't given here. A pair of members is compared in the methods that have both. The methods disagree on it if two put it in opposite orders, each by more than any stated margin, and it's otherwise too close to tell if one is within that margin. Signs are counted likewise. A percentage is null where the mean size is within the margin. Agreement between methods doesn't show that they're right.", "quantities": [{"quantity": "the lowest temperature at which the film grows, limited or not, in K", "methods_and_checks": ["Our own mean-field simulations of thermal ALD on one face of the film, every 25 °C from 50 to 650 °C, with rate constants from plane-wave DFT: rev-vdW-DF2's structures and vibrations, and each functional's single points. Doses are 10 Pa of the precursor for 2 s and 100 Pa of each co-reactant for 10 s. optB88-vdW is close kin to rev-vdW-DF2, and RPBE has no dispersion, which can give a molecule a false barrier to landing. The model has only the film's own surface and buries free carbon only where a quantity says so, so it can miss the decomposition that ends a real window. It assumes that by-products never return, so that an uphill cycle can run, that a dose of Si or B limits itself, and that just one layer of a compound film can react in a cycle, and mixes freely. It also assumes that H and a co-reactant's own species don't crowd the precursor's, though in DFT's layers they do. Many windows rest on that, so a note gives rev-vdW-DF2's value with shared crowding where it differs. Each cycle has its own list of steps, whose choice can change a carbon-bearing precursor's growth hundreds of times, and decide whether there is any. A full layer can jam, since a step's products need their whole size in it, which can give a false lack of growth. Growth can be very sensitive to those sizes: making one residue 7% smaller cut one cycle's a hundredfold, and giving fragments that differ only in H their own sizes, in place of one, moved some onsets by over 200 K, in several functionals alike. Growth counts as the film's where it's near its composition, the precursor doesn't go on depositing with its residues, and no one foreign solid stays favoured, with over one atom a nm² of its foreign elements on the face, through all the doses (in unlimited growth, the precursor's) of the last cycle, or of most of the last ones where they swing. One usually is after some dose, so a real film may be impure. Growth doesn't count as self-limited where a longer dose of the precursor, or of a co-reactant with Al or Zn, was found to raise the deposit steeply, to several layers. All four functionals put every checked deposition from a halide, a carbonyl or RuO4 too far uphill, by about half of its enthalpy's mean size, so a lack of growth, or etching, may be false even where they agree. This model missed our pass mark against published processes (70% of each outcome right, and temperatures within 50 K, better than guessing their median and 75% in order). So did an earlier version, whose cases guided its changes. It ran at its own doses, on flat faces, and is fitted to no case, but wasn't built blind to any. Growth counted, self-limited or not, at any temperature that the paper tried, unless one foreign solid stayed favoured. The figures are rev-vdW-DF2's. Its new cases are too few for a pass. Of 6 processes that grew the metal, it grew it in 3, but all of those are just old cases with one more dose. In 6 that grew an oxide or a nitride, it grew no metal, but nothing else either. For 7 precursors, its temperatures of decomposition were a mean 219 K from the published ones (42% of the absolute temperature; +162 K with its sign), or 120 K (23%; +40 K) if their carbon can become graphite, against 85 K for guessing their median. Many of the published ones are only upper bounds, and one is disputed. On the old cases, which are no test of the changes, it grew the metal in 19 of the 24 that did (RPBE in 4, and rev-vdW-DF2 in 2 if every adsorbate crowds every other), and wrongly in 3 of the 11 that didn't. It was off by 78 K (16%; +58 K) in 18 lowest reported temperatures of growth, against 47 K for guessing, and by 267 K (50%; +255 K) in 8 of decomposition, or 126 K (24%; +37 K) with graphite, against 86 K. Temperatures outside 50 to 650 °C count as those ends, and without graphite 9 of the 15 precursors didn't decompose below 650 °C. Most of the processes that grew the metal burn the ligands of Ru, Rh or Ir, and none confirms the model's growth from a chloride, or of a silicide or an aluminide. The model also missed our pass mark on published processes for Co, Cu, Ni, Pt, W and four nitrides, with no silicide or aluminide among them. They were listed beforehand, but the model was then changed after runs on closely related cycles, and a few weren't calculated. In rev-vdW-DF2 it grew the metal in 13 of 15 that did (7 if every adsorbate crowds every other, and 4 in RPBE), though two of those were only a Cu precursor's own decomposition. The count stayed at 13 until more of nitrogen's steps were added, which made it 14, but that came after these results had been seen, so the gain is no test. It grew the metal in just 2 of 12 more that had been set aside as poorer tests. It grew a conducting nitride in 2 of 10 that did, and only from 450 °C. Of 28 that gave an oxide, another nitride or nothing, it wrongly grew the conductor in 11 (4 with that crowding), and nothing in 14. With O₂ or O₃ as the only co-reactant, all 12 processes of Co, Cu, Ni and W really gave oxides, but it gave the metal in 7. It was off by a mean 122 K (23% of the absolute temperature; +89 K with its sign) in 11 lowest reported temperatures of growth, most of all on the nitrides, against 79 K for guessing their median. In 11 temperatures of decomposition, many only bounds and none on Cu or Ni, it was off by 264 K (51%; +264 K), or 135 K (26%; +84 K) with graphite, against 66 K. Those figures count as 650 °C the 2 that didn't grow below that, and the 7 that didn't decompose (1 with graphite)."], "members": [{"member": "Ir(C2H4)2Cp", "note": "None up to 923 K in optB88-vdW and RPBE. With shared crowding, none. At 300 °C rev-vdW-DF2 favours solid C after Ir(C2H4)2Cp, by 0.99 eV an atom; and C after AlCl3, by 1.07 eV an atom. The model keeps such atoms on top, for another dose to remove, so a real film may be less pure, or that solid. The precursor's carbon has no sink in the model's main runs, so any that stays shuts the face, and limits the growth by assumption. A lack of deposition by the precursor alone, or a window's upper end, is therefore no sign that it's stable. In the other limit, if its carbon can also become graphite with no barrier, which may be too easy, the precursor alone first goes on depositing at 425 °C in rev-vdW-DF2. Only bare C atoms and chains become graphite, so any other fragments can jam the face, and delay that by over 100 K.", "rev-vdW-DF2": 548.0, "r²SCAN+rVV10": 598.0}, {"member": "Ir(CH2CHCH2)(CO)3", "note": "None up to 923 K in rev-vdW-DF2, r²SCAN+rVV10, optB88-vdW and RPBE. Any metal from the precursor by itself grows at this compound face's rates, though it would soon cover the face, so such growth may be false. At 350 to 400 °C in rev-vdW-DF2; 375 to 400 °C in r²SCAN+rVV10; 400 °C in RPBE the deposit rises in step with the precursor's dose, though the precursor alone deposits almost nothing. That run has only the shared steps, and may crowd the precursor's own O, N or Si differently, so either result may be false. The precursor's carbon has no sink in the model's main runs, so any that stays shuts the face, and limits the growth by assumption. A lack of deposition by the precursor alone, or a window's upper end, is therefore no sign that it's stable. In the other limit, if its carbon can also become graphite with no barrier, which may be too easy, the precursor alone first goes on depositing at 275 °C in rev-vdW-DF2. Only bare C atoms and chains become graphite, so any other fragments can jam the face, and delay that by over 100 K. Growth counts as self-limited at 650 °C in optB88-vdW; 625 to 650 °C in RPBE, though it's unlimited at a lower temperature. Only thresholds tell the two apart, so it may still rise in step with the dose."}, {"member": "Ir(CH2CHCH2)3", "note": "None up to 923 K in RPBE. With shared crowding, none. At 350 °C rev-vdW-DF2 favours solid C after Ir(CH2CHCH2)3, by 1.29 eV an atom; and C after AlCl3, by 0.99 eV an atom. The model keeps such atoms on top, for another dose to remove, so a real film may be less pure, or that solid. The precursor's carbon has no sink in the model's main runs, so any that stays shuts the face, and limits the growth by assumption. A lack of deposition by the precursor alone, or a window's upper end, is therefore no sign that it's stable. In the other limit, if its carbon can also become graphite with no barrier, which may be too easy, the precursor alone first goes on depositing at 275 °C in rev-vdW-DF2. Only bare C atoms and chains become graphite, so any other fragments can jam the face, and delay that by over 100 K.", "rev-vdW-DF2": 548.0, "r²SCAN+rVV10": 598.0, "optB88-vdW": 573.0}, {"member": "Ir(EtCp)(cod)", "note": "None up to 923 K in optB88-vdW and RPBE. With shared crowding, none. The cycles already deposit from 748 K in r²SCAN+rVV10 (solid C) and 698 K in optB88-vdW (solid C), and only the favouring of that solid keeps this from counting. How much of it would form wasn't calculated. At 425 °C rev-vdW-DF2 favours solid C after Ir(EtCp)(cod), by 0.88 eV an atom; and C after AlCl3, by 1.00 eV an atom. The model keeps such atoms on top, for another dose to remove, so a real film may be less pure, or that solid. The precursor's carbon has no sink in the model's main runs, so any that stays shuts the face, and limits the growth by assumption. A lack of deposition by the precursor alone, or a window's upper end, is therefore no sign that it's stable. In the other limit, if its carbon can also become graphite with no barrier, which may be too easy, the precursor alone first goes on depositing at 400 °C in rev-vdW-DF2. Only bare C atoms and chains become graphite, so any other fragments can jam the face, and delay that by over 100 K.", "rev-vdW-DF2": 698.0, "r²SCAN+rVV10": 773.0}, {"member": "Ir(Me-amd)(CO)2", "note": "None up to 923 K in rev-vdW-DF2, r²SCAN+rVV10, optB88-vdW and RPBE. Any metal from the precursor by itself grows at this compound face's rates, though it would soon cover the face, so such growth may be false. As the precursor lands, a ligand already lets go of much of its hold on the metal, so its binding includes that, and its first barriers aren't those of the whole molecule. Whether a search finds such a form is partly chance, and can make similar precursors' binding differ by over 2 eV. The precursor's carbon has no sink in the model's main runs, so any that stays shuts the face, and limits the growth by assumption. A lack of deposition by the precursor alone, or a window's upper end, is therefore no sign that it's stable. In the other limit, if its carbon can also become graphite with no barrier, which may be too easy, the precursor alone first goes on depositing at 125 °C in rev-vdW-DF2. Only bare C atoms and chains become graphite, so any other fragments can jam the face, and delay that by over 100 K. Growth counts as self-limited at 175 °C in r²SCAN+rVV10, though it's unlimited at a lower temperature. Only thresholds tell the two apart, so it may still rise in step with the dose."}, {"member": "Ir(acac)(CO)2", "note": "None up to 923 K in optB88-vdW and RPBE. With shared crowding, none. The cycles already deposit from 598 K in optB88-vdW (solid Al2O3), and only the favouring of that solid keeps this from counting. How much of it would form wasn't calculated. At 350 °C, in most or all of the last cycles, rev-vdW-DF2 favours solid C after Ir(acac)(CO)2, by 1.08 eV an atom; and C after AlCl3, by 1.09 eV an atom. The model keeps such atoms on top, for another dose to remove, so a real film may be less pure, or that solid. Any metal from the precursor by itself grows at this compound face's rates, though it would soon cover the face, so such growth may be false. The precursor's carbon has no sink in the model's main runs, so any that stays shuts the face, and limits the growth by assumption. A lack of deposition by the precursor alone, or a window's upper end, is therefore no sign that it's stable. In the other limit, if its carbon can also become graphite with no barrier, which may be too easy, the precursor alone still stops up to 650 °C in rev-vdW-DF2. Other residues, or fragments that don't reach bare C, can still shut the face, so that is no sign of stability either. At 325 to 400 °C in rev-vdW-DF2; 375 °C in r²SCAN+rVV10; 350 to 375 °C in optB88-vdW the cycles don't settle, but swing, and their mean is given. Such swings need the model's uniform layer, and may not be real.", "rev-vdW-DF2": 573.0, "r²SCAN+rVV10": 623.0}, {"member": "Ir(acac)3", "note": "None up to 923 K in rev-vdW-DF2, optB88-vdW and RPBE. The cycles already deposit from 723 K in rev-vdW-DF2 (solid C) and 648 K in optB88-vdW (solid Al2O3), and only the favouring of that solid keeps this from counting. How much of it would form wasn't calculated. The precursor's carbon has no sink in the model's main runs, so any that stays shuts the face, and limits the growth by assumption. A lack of deposition by the precursor alone, or a window's upper end, is therefore no sign that it's stable. In the other limit, if its carbon can also become graphite with no barrier, which may be too easy, the precursor alone still stops up to 650 °C in rev-vdW-DF2. Other residues, or fragments that don't reach bare C, can still shut the face, so that is no sign of stability either.", "r²SCAN+rVV10": 748.0}, {"member": "IrCl(CO)3", "note": "None up to 923 K in rev-vdW-DF2, r²SCAN+rVV10, optB88-vdW and RPBE. Any metal from the precursor by itself grows at this compound face's rates, though it would soon cover the face, so such growth may be false. The precursor's carbon has no sink in the model's main runs, so any that stays shuts the face, and limits the growth by assumption. A lack of deposition by the precursor alone, or a window's upper end, is therefore no sign that it's stable. In the other limit, if its carbon can also become graphite with no barrier, which may be too easy, the precursor alone first goes on depositing at 250 °C in rev-vdW-DF2. Only bare C atoms and chains become graphite, so any other fragments can jam the face, and delay that by over 100 K. IrCl3 (which is assumed to be as volatile as IrI3) leaves as fast as its vapour pressure in the model allows at 575 to 650 °C in r²SCAN+rVV10. That rate is an upper bound, and the pressure can be several powers of ten off, so any etching, onset or end of growth there is unsure. At 75 °C in rev-vdW-DF2, where no growth is given, Ir starts to deposit within 200 more cycles, though perhaps not as the pure film. A functional was run so long at one temperature at most, so growth may start late at others too. Near or below the simulated amounts of Cl*, DFT's layers rebuild the face or react, so their saturation is unsure, and a real face may go on reacting."}, {"member": "IrCp(CO)2", "note": "None up to 923 K in rev-vdW-DF2, r²SCAN+rVV10, optB88-vdW and RPBE. The precursor's carbon has no sink in the model's main runs, so any that stays shuts the face, and limits the growth by assumption. A lack of deposition by the precursor alone, or a window's upper end, is therefore no sign that it's stable. In the other limit, if its carbon can also become graphite with no barrier, which may be too easy, the precursor alone first goes on depositing at 475 °C in rev-vdW-DF2. Only bare C atoms and chains become graphite, so any other fragments can jam the face, and delay that by over 100 K."}, {"member": "IrF6", "note": "None up to 923 K in rev-vdW-DF2, r²SCAN+rVV10, optB88-vdW and RPBE. AlF3 or IrF4 leaves as fast as its vapour pressure in the model allows at 375 °C in rev-vdW-DF2; 50 to 75 and 500 to 525 °C in r²SCAN+rVV10; 50 and 425 °C in optB88-vdW; 150 °C in RPBE. That rate is an upper bound, and the pressure can be several powers of ten off, so any etching, onset or end of growth there is unsure. Near or below the simulated amounts of Cl* and F*, DFT's layers rebuild the face or react, so their saturation is unsure, and a real face may go on reacting."}, {"member": "IrH(PF3)4", "note": "None up to 923 K in rev-vdW-DF2, r²SCAN+rVV10, optB88-vdW and RPBE. AlCl2F or AlF3 leaves as fast as its vapour pressure in the model allows at 175 and 500 to 525 °C in r²SCAN+rVV10; 150 and 425 °C in optB88-vdW. That rate is an upper bound, and the pressure can be several powers of ten off, so any etching, onset or end of growth there is unsure."}], "agreement": {"margin": 25.0, "all methods": {"on_each_member's_sign": {"agree": 4, "disagree": 0}, "on_each_pair's_order": {"agree": 3, "disagree": 0, "too_close_to_tell": 3}}, "rev-vdW-DF2 against r²SCAN+rVV10": {"on_each_member's_sign": {"agree": 4, "disagree": 0}, "on_each_pair's_order": {"agree": 3, "disagree": 0, "too_close_to_tell": 3}, "mean_difference": -56.2, "mean_absolute_difference_as_percent_of_the_mean_size": 8.7, "mean_absolute_difference_in_changes_between_members_as_percent_of_their_mean_size": 13.6}}}, {"quantity": "the lowest temperature at which the precursor by itself goes on depositing its metal, or a carbide, nitride, oxide or phosphide of it, in K", "methods_and_checks": ["Our own mean-field simulations of thermal ALD on one face of the film, every 25 °C from 50 to 650 °C, with rate constants from plane-wave DFT: rev-vdW-DF2's structures and vibrations, and each functional's single points. Doses are 10 Pa of the precursor for 2 s and 100 Pa of each co-reactant for 10 s. optB88-vdW is close kin to rev-vdW-DF2, and RPBE has no dispersion, which can give a molecule a false barrier to landing. The model has only the film's own surface and buries free carbon only where a quantity says so, so it can miss the decomposition that ends a real window. It assumes that by-products never return, so that an uphill cycle can run, that a dose of Si or B limits itself, and that just one layer of a compound film can react in a cycle, and mixes freely. It also assumes that H and a co-reactant's own species don't crowd the precursor's, though in DFT's layers they do. Many windows rest on that, so a note gives rev-vdW-DF2's value with shared crowding where it differs. Each cycle has its own list of steps, whose choice can change a carbon-bearing precursor's growth hundreds of times, and decide whether there is any. A full layer can jam, since a step's products need their whole size in it, which can give a false lack of growth. Growth can be very sensitive to those sizes: making one residue 7% smaller cut one cycle's a hundredfold, and giving fragments that differ only in H their own sizes, in place of one, moved some onsets by over 200 K, in several functionals alike. Growth counts as the film's where it's near its composition, the precursor doesn't go on depositing with its residues, and no one foreign solid stays favoured, with over one atom a nm² of its foreign elements on the face, through all the doses (in unlimited growth, the precursor's) of the last cycle, or of most of the last ones where they swing. One usually is after some dose, so a real film may be impure. Growth doesn't count as self-limited where a longer dose of the precursor, or of a co-reactant with Al or Zn, was found to raise the deposit steeply, to several layers. All four functionals put every checked deposition from a halide, a carbonyl or RuO4 too far uphill, by about half of its enthalpy's mean size, so a lack of growth, or etching, may be false even where they agree. This model missed our pass mark against published processes (70% of each outcome right, and temperatures within 50 K, better than guessing their median and 75% in order). So did an earlier version, whose cases guided its changes. It ran at its own doses, on flat faces, and is fitted to no case, but wasn't built blind to any. Growth counted, self-limited or not, at any temperature that the paper tried, unless one foreign solid stayed favoured. The figures are rev-vdW-DF2's. Its new cases are too few for a pass. Of 6 processes that grew the metal, it grew it in 3, but all of those are just old cases with one more dose. In 6 that grew an oxide or a nitride, it grew no metal, but nothing else either. For 7 precursors, its temperatures of decomposition were a mean 219 K from the published ones (42% of the absolute temperature; +162 K with its sign), or 120 K (23%; +40 K) if their carbon can become graphite, against 85 K for guessing their median. Many of the published ones are only upper bounds, and one is disputed. On the old cases, which are no test of the changes, it grew the metal in 19 of the 24 that did (RPBE in 4, and rev-vdW-DF2 in 2 if every adsorbate crowds every other), and wrongly in 3 of the 11 that didn't. It was off by 78 K (16%; +58 K) in 18 lowest reported temperatures of growth, against 47 K for guessing, and by 267 K (50%; +255 K) in 8 of decomposition, or 126 K (24%; +37 K) with graphite, against 86 K. Temperatures outside 50 to 650 °C count as those ends, and without graphite 9 of the 15 precursors didn't decompose below 650 °C. Most of the processes that grew the metal burn the ligands of Ru, Rh or Ir, and none confirms the model's growth from a chloride, or of a silicide or an aluminide. The model also missed our pass mark on published processes for Co, Cu, Ni, Pt, W and four nitrides, with no silicide or aluminide among them. They were listed beforehand, but the model was then changed after runs on closely related cycles, and a few weren't calculated. In rev-vdW-DF2 it grew the metal in 13 of 15 that did (7 if every adsorbate crowds every other, and 4 in RPBE), though two of those were only a Cu precursor's own decomposition. The count stayed at 13 until more of nitrogen's steps were added, which made it 14, but that came after these results had been seen, so the gain is no test. It grew the metal in just 2 of 12 more that had been set aside as poorer tests. It grew a conducting nitride in 2 of 10 that did, and only from 450 °C. Of 28 that gave an oxide, another nitride or nothing, it wrongly grew the conductor in 11 (4 with that crowding), and nothing in 14. With O₂ or O₃ as the only co-reactant, all 12 processes of Co, Cu, Ni and W really gave oxides, but it gave the metal in 7. It was off by a mean 122 K (23% of the absolute temperature; +89 K with its sign) in 11 lowest reported temperatures of growth, most of all on the nitrides, against 79 K for guessing their median. In 11 temperatures of decomposition, many only bounds and none on Cu or Ni, it was off by 264 K (51%; +264 K), or 135 K (26%; +84 K) with graphite, against 66 K. Those figures count as 650 °C the 2 that didn't grow below that, and the 7 that didn't decompose (1 with graphite)."], "members": [{"member": "Ir(C2H4)2Cp", "note": "No temperature can be given in rev-vdW-DF2, r²SCAN+rVV10, optB88-vdW and RPBE. The precursor's carbon has no sink in the model's main runs, so any that stays shuts the face, and limits the growth by assumption. A lack of deposition by the precursor alone, or a window's upper end, is therefore no sign that it's stable. In the other limit, if its carbon can also become graphite with no barrier, which may be too easy, the precursor alone first goes on depositing at 425 °C in rev-vdW-DF2. Only bare C atoms and chains become graphite, so any other fragments can jam the face, and delay that by over 100 K."}, {"member": "Ir(CH2CHCH2)(CO)3", "note": "No temperature can be given in rev-vdW-DF2. Any metal from the precursor by itself grows at this compound face's rates, though it would soon cover the face, so such growth may be false. At 350 to 400 °C in rev-vdW-DF2; 375 to 400 °C in r²SCAN+rVV10; 400 °C in RPBE the deposit rises in step with the precursor's dose, though the precursor alone deposits almost nothing. That run has only the shared steps, and may crowd the precursor's own O, N or Si differently, so either result may be false. The precursor's carbon has no sink in the model's main runs, so any that stays shuts the face, and limits the growth by assumption. A lack of deposition by the precursor alone, or a window's upper end, is therefore no sign that it's stable. In the other limit, if its carbon can also become graphite with no barrier, which may be too easy, the precursor alone first goes on depositing at 275 °C in rev-vdW-DF2. Only bare C atoms and chains become graphite, so any other fragments can jam the face, and delay that by over 100 K.", "r²SCAN+rVV10": 698.0, "optB88-vdW": 598.0, "RPBE": 598.0}, {"member": "Ir(CH2CHCH2)3", "note": "No temperature can be given in rev-vdW-DF2, r²SCAN+rVV10, optB88-vdW and RPBE. The precursor's carbon has no sink in the model's main runs, so any that stays shuts the face, and limits the growth by assumption. A lack of deposition by the precursor alone, or a window's upper end, is therefore no sign that it's stable. In the other limit, if its carbon can also become graphite with no barrier, which may be too easy, the precursor alone first goes on depositing at 275 °C in rev-vdW-DF2. Only bare C atoms and chains become graphite, so any other fragments can jam the face, and delay that by over 100 K."}, {"member": "Ir(EtCp)(cod)", "note": "No temperature can be given in rev-vdW-DF2, r²SCAN+rVV10, optB88-vdW and RPBE. The precursor's carbon has no sink in the model's main runs, so any that stays shuts the face, and limits the growth by assumption. A lack of deposition by the precursor alone, or a window's upper end, is therefore no sign that it's stable. In the other limit, if its carbon can also become graphite with no barrier, which may be too easy, the precursor alone first goes on depositing at 400 °C in rev-vdW-DF2. Only bare C atoms and chains become graphite, so any other fragments can jam the face, and delay that by over 100 K."}, {"member": "Ir(Me-amd)(CO)2", "note": "Any metal from the precursor by itself grows at this compound face's rates, though it would soon cover the face, so such growth may be false. As the precursor lands, a ligand already lets go of much of its hold on the metal, so its binding includes that, and its first barriers aren't those of the whole molecule. Whether a search finds such a form is partly chance, and can make similar precursors' binding differ by over 2 eV. The precursor's carbon has no sink in the model's main runs, so any that stays shuts the face, and limits the growth by assumption. A lack of deposition by the precursor alone, or a window's upper end, is therefore no sign that it's stable. In the other limit, if its carbon can also become graphite with no barrier, which may be too easy, the precursor alone first goes on depositing at 125 °C in rev-vdW-DF2. Only bare C atoms and chains become graphite, so any other fragments can jam the face, and delay that by over 100 K.", "rev-vdW-DF2": 398.0, "r²SCAN+rVV10": 423.0, "optB88-vdW": 398.0, "RPBE": 423.0}, {"member": "Ir(acac)(CO)2", "note": "No temperature can be given in rev-vdW-DF2, r²SCAN+rVV10 and optB88-vdW. Any metal from the precursor by itself grows at this compound face's rates, though it would soon cover the face, so such growth may be false. The precursor's carbon has no sink in the model's main runs, so any that stays shuts the face, and limits the growth by assumption. A lack of deposition by the precursor alone, or a window's upper end, is therefore no sign that it's stable. In the other limit, if its carbon can also become graphite with no barrier, which may be too easy, the precursor alone still stops up to 650 °C in rev-vdW-DF2. Other residues, or fragments that don't reach bare C, can still shut the face, so that is no sign of stability either.", "RPBE": 898.0}, {"member": "Ir(acac)3", "note": "No temperature can be given in rev-vdW-DF2, r²SCAN+rVV10, optB88-vdW and RPBE. The precursor's carbon has no sink in the model's main runs, so any that stays shuts the face, and limits the growth by assumption. A lack of deposition by the precursor alone, or a window's upper end, is therefore no sign that it's stable. In the other limit, if its carbon can also become graphite with no barrier, which may be too easy, the precursor alone still stops up to 650 °C in rev-vdW-DF2. Other residues, or fragments that don't reach bare C, can still shut the face, so that is no sign of stability either."}, {"member": "IrCl(CO)3", "note": "Any metal from the precursor by itself grows at this compound face's rates, though it would soon cover the face, so such growth may be false. The precursor's carbon has no sink in the model's main runs, so any that stays shuts the face, and limits the growth by assumption. A lack of deposition by the precursor alone, or a window's upper end, is therefore no sign that it's stable. In the other limit, if its carbon can also become graphite with no barrier, which may be too easy, the precursor alone first goes on depositing at 250 °C in rev-vdW-DF2. Only bare C atoms and chains become graphite, so any other fragments can jam the face, and delay that by over 100 K. IrCl3 (which is assumed to be as volatile as IrI3) leaves as fast as its vapour pressure in the model allows at 575 to 650 °C in r²SCAN+rVV10. That rate is an upper bound, and the pressure can be several powers of ten off, so any etching, onset or end of growth there is unsure. Near or below the simulated amounts of Cl*, DFT's layers rebuild the face or react, so their saturation is unsure, and a real face may go on reacting.", "rev-vdW-DF2": 523.0, "r²SCAN+rVV10": 523.0, "optB88-vdW": 548.0, "RPBE": 473.0}, {"member": "IrCp(CO)2", "note": "No temperature can be given in rev-vdW-DF2, r²SCAN+rVV10, optB88-vdW and RPBE. The precursor's carbon has no sink in the model's main runs, so any that stays shuts the face, and limits the growth by assumption. A lack of deposition by the precursor alone, or a window's upper end, is therefore no sign that it's stable. In the other limit, if its carbon can also become graphite with no barrier, which may be too easy, the precursor alone first goes on depositing at 475 °C in rev-vdW-DF2. Only bare C atoms and chains become graphite, so any other fragments can jam the face, and delay that by over 100 K."}, {"member": "IrF6", "note": "None up to 923 K in rev-vdW-DF2, r²SCAN+rVV10, optB88-vdW and RPBE. AlF3 leaves as fast as its vapour pressure in the model allows at 375 °C in rev-vdW-DF2; 500 to 525 °C in r²SCAN+rVV10; 425 °C in optB88-vdW; 150 °C in RPBE. That rate is an upper bound, and the pressure can be several powers of ten off, so any etching, onset or end of growth there is unsure. Near or below the simulated amounts of F*, DFT's layers rebuild the face or react, so their saturation is unsure, and a real face may go on reacting."}, {"member": "IrH(PF3)4", "note": "None up to 923 K in rev-vdW-DF2, r²SCAN+rVV10, optB88-vdW and RPBE. AlF3 leaves as fast as its vapour pressure in the model allows at 500 to 525 °C in r²SCAN+rVV10; 425 °C in optB88-vdW. That rate is an upper bound, and the pressure can be several powers of ten off, so any etching, onset or end of growth there is unsure."}], "agreement": {"margin": 25.0, "all methods but RPBE": {"on_each_member's_sign": {"agree": 3, "disagree": 0}, "on_each_pair's_order": {"agree": 3, "disagree": 0}}, "all methods": {"on_each_member's_sign": {"agree": 3, "disagree": 0}, "on_each_pair's_order": {"agree": 3, "disagree": 0}}, "optB88-vdW against r²SCAN+rVV10": {"on_each_member's_sign": {"agree": 3, "disagree": 0}, "on_each_pair's_order": {"agree": 3, "disagree": 0}, "mean_difference": -33.3, "mean_absolute_difference_as_percent_of_the_mean_size": 9.1, "mean_absolute_difference_in_changes_between_members_as_percent_of_their_mean_size": 45.5}, "rev-vdW-DF2 against r²SCAN+rVV10": {"on_each_member's_sign": {"agree": 2, "disagree": 0}, "on_each_pair's_order": {"agree": 1, "disagree": 0}, "mean_difference": -12.5, "mean_absolute_difference_as_percent_of_the_mean_size": 2.6, "mean_absolute_difference_in_changes_between_members_as_percent_of_their_mean_size": 25.0}, "RPBE against r²SCAN+rVV10": {"on_each_member's_sign": {"agree": 3, "disagree": 0}, "on_each_pair's_order": {"agree": 3, "disagree": 0}, "mean_difference": -50.0, "mean_absolute_difference_as_percent_of_the_mean_size": 9.1, "mean_absolute_difference_in_changes_between_members_as_percent_of_their_mean_size": 36.4}}}, {"quantity": "the lowest temperature at which one dose of the precursor by itself leaves a C atom a nm² in broken ligands, in K", "methods_and_checks": ["Our own mean-field simulations of thermal ALD on one face of the film, every 25 °C from 50 to 650 °C, with rate constants from plane-wave DFT: rev-vdW-DF2's structures and vibrations, and each functional's single points. Doses are 10 Pa of the precursor for 2 s and 100 Pa of each co-reactant for 10 s. optB88-vdW is close kin to rev-vdW-DF2, and RPBE has no dispersion, which can give a molecule a false barrier to landing. The model has only the film's own surface and buries free carbon only where a quantity says so, so it can miss the decomposition that ends a real window. It assumes that by-products never return, so that an uphill cycle can run, that a dose of Si or B limits itself, and that just one layer of a compound film can react in a cycle, and mixes freely. It also assumes that H and a co-reactant's own species don't crowd the precursor's, though in DFT's layers they do. Many windows rest on that, so a note gives rev-vdW-DF2's value with shared crowding where it differs. Each cycle has its own list of steps, whose choice can change a carbon-bearing precursor's growth hundreds of times, and decide whether there is any. A full layer can jam, since a step's products need their whole size in it, which can give a false lack of growth. Growth can be very sensitive to those sizes: making one residue 7% smaller cut one cycle's a hundredfold, and giving fragments that differ only in H their own sizes, in place of one, moved some onsets by over 200 K, in several functionals alike. Growth counts as the film's where it's near its composition, the precursor doesn't go on depositing with its residues, and no one foreign solid stays favoured, with over one atom a nm² of its foreign elements on the face, through all the doses (in unlimited growth, the precursor's) of the last cycle, or of most of the last ones where they swing. One usually is after some dose, so a real film may be impure. Growth doesn't count as self-limited where a longer dose of the precursor, or of a co-reactant with Al or Zn, was found to raise the deposit steeply, to several layers. All four functionals put every checked deposition from a halide, a carbonyl or RuO4 too far uphill, by about half of its enthalpy's mean size, so a lack of growth, or etching, may be false even where they agree. This model missed our pass mark against published processes (70% of each outcome right, and temperatures within 50 K, better than guessing their median and 75% in order). So did an earlier version, whose cases guided its changes. It ran at its own doses, on flat faces, and is fitted to no case, but wasn't built blind to any. Growth counted, self-limited or not, at any temperature that the paper tried, unless one foreign solid stayed favoured. The figures are rev-vdW-DF2's. Its new cases are too few for a pass. Of 6 processes that grew the metal, it grew it in 3, but all of those are just old cases with one more dose. In 6 that grew an oxide or a nitride, it grew no metal, but nothing else either. For 7 precursors, its temperatures of decomposition were a mean 219 K from the published ones (42% of the absolute temperature; +162 K with its sign), or 120 K (23%; +40 K) if their carbon can become graphite, against 85 K for guessing their median. Many of the published ones are only upper bounds, and one is disputed. On the old cases, which are no test of the changes, it grew the metal in 19 of the 24 that did (RPBE in 4, and rev-vdW-DF2 in 2 if every adsorbate crowds every other), and wrongly in 3 of the 11 that didn't. It was off by 78 K (16%; +58 K) in 18 lowest reported temperatures of growth, against 47 K for guessing, and by 267 K (50%; +255 K) in 8 of decomposition, or 126 K (24%; +37 K) with graphite, against 86 K. Temperatures outside 50 to 650 °C count as those ends, and without graphite 9 of the 15 precursors didn't decompose below 650 °C. Most of the processes that grew the metal burn the ligands of Ru, Rh or Ir, and none confirms the model's growth from a chloride, or of a silicide or an aluminide. The model also missed our pass mark on published processes for Co, Cu, Ni, Pt, W and four nitrides, with no silicide or aluminide among them. They were listed beforehand, but the model was then changed after runs on closely related cycles, and a few weren't calculated. In rev-vdW-DF2 it grew the metal in 13 of 15 that did (7 if every adsorbate crowds every other, and 4 in RPBE), though two of those were only a Cu precursor's own decomposition. The count stayed at 13 until more of nitrogen's steps were added, which made it 14, but that came after these results had been seen, so the gain is no test. It grew the metal in just 2 of 12 more that had been set aside as poorer tests. It grew a conducting nitride in 2 of 10 that did, and only from 450 °C. Of 28 that gave an oxide, another nitride or nothing, it wrongly grew the conductor in 11 (4 with that crowding), and nothing in 14. With O₂ or O₃ as the only co-reactant, all 12 processes of Co, Cu, Ni and W really gave oxides, but it gave the metal in 7. It was off by a mean 122 K (23% of the absolute temperature; +89 K with its sign) in 11 lowest reported temperatures of growth, most of all on the nitrides, against 79 K for guessing their median. In 11 temperatures of decomposition, many only bounds and none on Cu or Ni, it was off by 264 K (51%; +264 K), or 135 K (26%; +84 K) with graphite, against 66 K. Those figures count as 650 °C the 2 that didn't grow below that, and the 7 that didn't decompose (1 with graphite)."], "members": [{"member": "Ir(C2H4)2Cp", "note": "None up to 923 K in RPBE. Perhaps lower in rev-vdW-DF2, r²SCAN+rVV10 and optB88-vdW. The precursor's carbon has no sink in the model's main runs, so any that stays shuts the face, and limits the growth by assumption. A lack of deposition by the precursor alone, or a window's upper end, is therefore no sign that it's stable. In the other limit, if its carbon can also become graphite with no barrier, which may be too easy, the precursor alone first goes on depositing at 425 °C in rev-vdW-DF2. Only bare C atoms and chains become graphite, so any other fragments can jam the face, and delay that by over 100 K."}, {"member": "Ir(CH2CHCH2)(CO)3", "note": "Perhaps lower in rev-vdW-DF2, r²SCAN+rVV10 and RPBE. With shared crowding, 398 K. Any metal from the precursor by itself grows at this compound face's rates, though it would soon cover the face, so such growth may be false. At 350 to 400 °C in rev-vdW-DF2; 375 to 400 °C in r²SCAN+rVV10; 400 °C in RPBE the deposit rises in step with the precursor's dose, though the precursor alone deposits almost nothing. That run has only the shared steps, and may crowd the precursor's own O, N or Si differently, so either result may be false. The precursor's carbon has no sink in the model's main runs, so any that stays shuts the face, and limits the growth by assumption. A lack of deposition by the precursor alone, or a window's upper end, is therefore no sign that it's stable. In the other limit, if its carbon can also become graphite with no barrier, which may be too easy, the precursor alone first goes on depositing at 275 °C in rev-vdW-DF2. Only bare C atoms and chains become graphite, so any other fragments can jam the face, and delay that by over 100 K.", "optB88-vdW": 398.0}, {"member": "Ir(CH2CHCH2)3", "note": "None up to 923 K in RPBE. Perhaps lower in rev-vdW-DF2, r²SCAN+rVV10 and optB88-vdW. The precursor's carbon has no sink in the model's main runs, so any that stays shuts the face, and limits the growth by assumption. A lack of deposition by the precursor alone, or a window's upper end, is therefore no sign that it's stable. In the other limit, if its carbon can also become graphite with no barrier, which may be too easy, the precursor alone first goes on depositing at 275 °C in rev-vdW-DF2. Only bare C atoms and chains become graphite, so any other fragments can jam the face, and delay that by over 100 K."}, {"member": "Ir(EtCp)(cod)", "note": "None up to 923 K in RPBE. Perhaps lower in rev-vdW-DF2, r²SCAN+rVV10 and optB88-vdW. The precursor's carbon has no sink in the model's main runs, so any that stays shuts the face, and limits the growth by assumption. A lack of deposition by the precursor alone, or a window's upper end, is therefore no sign that it's stable. In the other limit, if its carbon can also become graphite with no barrier, which may be too easy, the precursor alone first goes on depositing at 400 °C in rev-vdW-DF2. Only bare C atoms and chains become graphite, so any other fragments can jam the face, and delay that by over 100 K."}, {"member": "Ir(Me-amd)(CO)2", "note": "None up to 923 K in RPBE. Perhaps lower in rev-vdW-DF2, r²SCAN+rVV10 and optB88-vdW. Any metal from the precursor by itself grows at this compound face's rates, though it would soon cover the face, so such growth may be false. As the precursor lands, a ligand already lets go of much of its hold on the metal, so its binding includes that, and its first barriers aren't those of the whole molecule. Whether a search finds such a form is partly chance, and can make similar precursors' binding differ by over 2 eV. The precursor's carbon has no sink in the model's main runs, so any that stays shuts the face, and limits the growth by assumption. A lack of deposition by the precursor alone, or a window's upper end, is therefore no sign that it's stable. In the other limit, if its carbon can also become graphite with no barrier, which may be too easy, the precursor alone first goes on depositing at 125 °C in rev-vdW-DF2. Only bare C atoms and chains become graphite, so any other fragments can jam the face, and delay that by over 100 K."}, {"member": "Ir(acac)(CO)2", "note": "Perhaps lower in rev-vdW-DF2, r²SCAN+rVV10, optB88-vdW and RPBE. Any metal from the precursor by itself grows at this compound face's rates, though it would soon cover the face, so such growth may be false. The precursor's carbon has no sink in the model's main runs, so any that stays shuts the face, and limits the growth by assumption. A lack of deposition by the precursor alone, or a window's upper end, is therefore no sign that it's stable. In the other limit, if its carbon can also become graphite with no barrier, which may be too easy, the precursor alone still stops up to 650 °C in rev-vdW-DF2. Other residues, or fragments that don't reach bare C, can still shut the face, so that is no sign of stability either."}, {"member": "Ir(acac)3", "note": "None up to 923 K in RPBE. Perhaps lower in rev-vdW-DF2, r²SCAN+rVV10 and optB88-vdW. The precursor's carbon has no sink in the model's main runs, so any that stays shuts the face, and limits the growth by assumption. A lack of deposition by the precursor alone, or a window's upper end, is therefore no sign that it's stable. In the other limit, if its carbon can also become graphite with no barrier, which may be too easy, the precursor alone still stops up to 650 °C in rev-vdW-DF2. Other residues, or fragments that don't reach bare C, can still shut the face, so that is no sign of stability either."}, {"member": "IrCl(CO)3", "note": "None up to 923 K in rev-vdW-DF2, r²SCAN+rVV10, optB88-vdW and RPBE. Any metal from the precursor by itself grows at this compound face's rates, though it would soon cover the face, so such growth may be false. The precursor's carbon has no sink in the model's main runs, so any that stays shuts the face, and limits the growth by assumption. A lack of deposition by the precursor alone, or a window's upper end, is therefore no sign that it's stable. In the other limit, if its carbon can also become graphite with no barrier, which may be too easy, the precursor alone first goes on depositing at 250 °C in rev-vdW-DF2. Only bare C atoms and chains become graphite, so any other fragments can jam the face, and delay that by over 100 K. IrCl3 (which is assumed to be as volatile as IrI3) leaves as fast as its vapour pressure in the model allows at 575 to 650 °C in r²SCAN+rVV10. That rate is an upper bound, and the pressure can be several powers of ten off, so any etching, onset or end of growth there is unsure. Near or below the simulated amounts of Cl*, DFT's layers rebuild the face or react, so their saturation is unsure, and a real face may go on reacting."}, {"member": "IrCp(CO)2", "note": "Perhaps lower in rev-vdW-DF2, r²SCAN+rVV10 and optB88-vdW. The precursor's carbon has no sink in the model's main runs, so any that stays shuts the face, and limits the growth by assumption. A lack of deposition by the precursor alone, or a window's upper end, is therefore no sign that it's stable. In the other limit, if its carbon can also become graphite with no barrier, which may be too easy, the precursor alone first goes on depositing at 475 °C in rev-vdW-DF2. Only bare C atoms and chains become graphite, so any other fragments can jam the face, and delay that by over 100 K.", "RPBE": 473.0}]}, {"quantity": "the lowest temperature at which the precursor by itself goes on depositing if its carbon can also become graphite with no barrier, in K", "methods_and_checks": ["Our own mean-field simulations of thermal ALD on one face of the film, every 25 °C from 50 to 650 °C, with rate constants from plane-wave DFT: rev-vdW-DF2's structures and vibrations, and each functional's single points. Doses are 10 Pa of the precursor for 2 s and 100 Pa of each co-reactant for 10 s. optB88-vdW is close kin to rev-vdW-DF2, and RPBE has no dispersion, which can give a molecule a false barrier to landing. The model has only the film's own surface and buries free carbon only where a quantity says so, so it can miss the decomposition that ends a real window. It assumes that by-products never return, so that an uphill cycle can run, that a dose of Si or B limits itself, and that just one layer of a compound film can react in a cycle, and mixes freely. It also assumes that H and a co-reactant's own species don't crowd the precursor's, though in DFT's layers they do. Many windows rest on that, so a note gives rev-vdW-DF2's value with shared crowding where it differs. Each cycle has its own list of steps, whose choice can change a carbon-bearing precursor's growth hundreds of times, and decide whether there is any. A full layer can jam, since a step's products need their whole size in it, which can give a false lack of growth. Growth can be very sensitive to those sizes: making one residue 7% smaller cut one cycle's a hundredfold, and giving fragments that differ only in H their own sizes, in place of one, moved some onsets by over 200 K, in several functionals alike. Growth counts as the film's where it's near its composition, the precursor doesn't go on depositing with its residues, and no one foreign solid stays favoured, with over one atom a nm² of its foreign elements on the face, through all the doses (in unlimited growth, the precursor's) of the last cycle, or of most of the last ones where they swing. One usually is after some dose, so a real film may be impure. Growth doesn't count as self-limited where a longer dose of the precursor, or of a co-reactant with Al or Zn, was found to raise the deposit steeply, to several layers. All four functionals put every checked deposition from a halide, a carbonyl or RuO4 too far uphill, by about half of its enthalpy's mean size, so a lack of growth, or etching, may be false even where they agree. This model missed our pass mark against published processes (70% of each outcome right, and temperatures within 50 K, better than guessing their median and 75% in order). So did an earlier version, whose cases guided its changes. It ran at its own doses, on flat faces, and is fitted to no case, but wasn't built blind to any. Growth counted, self-limited or not, at any temperature that the paper tried, unless one foreign solid stayed favoured. The figures are rev-vdW-DF2's. Its new cases are too few for a pass. Of 6 processes that grew the metal, it grew it in 3, but all of those are just old cases with one more dose. In 6 that grew an oxide or a nitride, it grew no metal, but nothing else either. For 7 precursors, its temperatures of decomposition were a mean 219 K from the published ones (42% of the absolute temperature; +162 K with its sign), or 120 K (23%; +40 K) if their carbon can become graphite, against 85 K for guessing their median. Many of the published ones are only upper bounds, and one is disputed. On the old cases, which are no test of the changes, it grew the metal in 19 of the 24 that did (RPBE in 4, and rev-vdW-DF2 in 2 if every adsorbate crowds every other), and wrongly in 3 of the 11 that didn't. It was off by 78 K (16%; +58 K) in 18 lowest reported temperatures of growth, against 47 K for guessing, and by 267 K (50%; +255 K) in 8 of decomposition, or 126 K (24%; +37 K) with graphite, against 86 K. Temperatures outside 50 to 650 °C count as those ends, and without graphite 9 of the 15 precursors didn't decompose below 650 °C. Most of the processes that grew the metal burn the ligands of Ru, Rh or Ir, and none confirms the model's growth from a chloride, or of a silicide or an aluminide. The model also missed our pass mark on published processes for Co, Cu, Ni, Pt, W and four nitrides, with no silicide or aluminide among them. They were listed beforehand, but the model was then changed after runs on closely related cycles, and a few weren't calculated. In rev-vdW-DF2 it grew the metal in 13 of 15 that did (7 if every adsorbate crowds every other, and 4 in RPBE), though two of those were only a Cu precursor's own decomposition. The count stayed at 13 until more of nitrogen's steps were added, which made it 14, but that came after these results had been seen, so the gain is no test. It grew the metal in just 2 of 12 more that had been set aside as poorer tests. It grew a conducting nitride in 2 of 10 that did, and only from 450 °C. Of 28 that gave an oxide, another nitride or nothing, it wrongly grew the conductor in 11 (4 with that crowding), and nothing in 14. With O₂ or O₃ as the only co-reactant, all 12 processes of Co, Cu, Ni and W really gave oxides, but it gave the metal in 7. It was off by a mean 122 K (23% of the absolute temperature; +89 K with its sign) in 11 lowest reported temperatures of growth, most of all on the nitrides, against 79 K for guessing their median. In 11 temperatures of decomposition, many only bounds and none on Cu or Ni, it was off by 264 K (51%; +264 K), or 135 K (26%; +84 K) with graphite, against 66 K. Those figures count as 650 °C the 2 that didn't grow below that, and the 7 that didn't decompose (1 with graphite)."], "members": [{"member": "Ir(C2H4)2Cp", "note": "No temperature can be given in RPBE. The precursor's carbon has no sink in the model's main runs, so any that stays shuts the face, and limits the growth by assumption. A lack of deposition by the precursor alone, or a window's upper end, is therefore no sign that it's stable. In the other limit, if its carbon can also become graphite with no barrier, which may be too easy, the precursor alone first goes on depositing at 425 °C in rev-vdW-DF2. Only bare C atoms and chains become graphite, so any other fragments can jam the face, and delay that by over 100 K.", "rev-vdW-DF2": 698.0, "r²SCAN+rVV10": 723.0, "optB88-vdW": 698.0}, {"member": "Ir(CH2CHCH2)(CO)3", "note": "With shared crowding, 573 K. Any metal from the precursor by itself grows at this compound face's rates, though it would soon cover the face, so such growth may be false. At 350 to 400 °C in rev-vdW-DF2; 375 to 400 °C in r²SCAN+rVV10; 400 °C in RPBE the deposit rises in step with the precursor's dose, though the precursor alone deposits almost nothing. That run has only the shared steps, and may crowd the precursor's own O, N or Si differently, so either result may be false. The precursor's carbon has no sink in the model's main runs, so any that stays shuts the face, and limits the growth by assumption. A lack of deposition by the precursor alone, or a window's upper end, is therefore no sign that it's stable. In the other limit, if its carbon can also become graphite with no barrier, which may be too easy, the precursor alone first goes on depositing at 275 °C in rev-vdW-DF2. Only bare C atoms and chains become graphite, so any other fragments can jam the face, and delay that by over 100 K.", "rev-vdW-DF2": 548.0, "r²SCAN+rVV10": 573.0, "optB88-vdW": 598.0, "RPBE": 598.0}, {"member": "Ir(CH2CHCH2)3", "note": "No temperature can be given in RPBE. With shared crowding, 573 K. The precursor's carbon has no sink in the model's main runs, so any that stays shuts the face, and limits the growth by assumption. A lack of deposition by the precursor alone, or a window's upper end, is therefore no sign that it's stable. In the other limit, if its carbon can also become graphite with no barrier, which may be too easy, the precursor alone first goes on depositing at 275 °C in rev-vdW-DF2. Only bare C atoms and chains become graphite, so any other fragments can jam the face, and delay that by over 100 K.", "rev-vdW-DF2": 548.0, "r²SCAN+rVV10": 548.0, "optB88-vdW": 573.0}, {"member": "Ir(EtCp)(cod)", "note": "No temperature can be given in RPBE. The precursor's carbon has no sink in the model's main runs, so any that stays shuts the face, and limits the growth by assumption. A lack of deposition by the precursor alone, or a window's upper end, is therefore no sign that it's stable. In the other limit, if its carbon can also become graphite with no barrier, which may be too easy, the precursor alone first goes on depositing at 400 °C in rev-vdW-DF2. Only bare C atoms and chains become graphite, so any other fragments can jam the face, and delay that by over 100 K.", "rev-vdW-DF2": 673.0, "r²SCAN+rVV10": 723.0, "optB88-vdW": 673.0}, {"member": "Ir(Me-amd)(CO)2", "note": "Any metal from the precursor by itself grows at this compound face's rates, though it would soon cover the face, so such growth may be false. As the precursor lands, a ligand already lets go of much of its hold on the metal, so its binding includes that, and its first barriers aren't those of the whole molecule. Whether a search finds such a form is partly chance, and can make similar precursors' binding differ by over 2 eV. The precursor's carbon has no sink in the model's main runs, so any that stays shuts the face, and limits the growth by assumption. A lack of deposition by the precursor alone, or a window's upper end, is therefore no sign that it's stable. In the other limit, if its carbon can also become graphite with no barrier, which may be too easy, the precursor alone first goes on depositing at 125 °C in rev-vdW-DF2. Only bare C atoms and chains become graphite, so any other fragments can jam the face, and delay that by over 100 K.", "rev-vdW-DF2": 398.0, "r²SCAN+rVV10": 423.0, "optB88-vdW": 398.0, "RPBE": 423.0}, {"member": "Ir(acac)(CO)2", "note": "No temperature can be given in rev-vdW-DF2, r²SCAN+rVV10, optB88-vdW and RPBE. Any metal from the precursor by itself grows at this compound face's rates, though it would soon cover the face, so such growth may be false. The precursor's carbon has no sink in the model's main runs, so any that stays shuts the face, and limits the growth by assumption. A lack of deposition by the precursor alone, or a window's upper end, is therefore no sign that it's stable. In the other limit, if its carbon can also become graphite with no barrier, which may be too easy, the precursor alone still stops up to 650 °C in rev-vdW-DF2. Other residues, or fragments that don't reach bare C, can still shut the face, so that is no sign of stability either."}, {"member": "Ir(acac)3", "note": "No temperature can be given in rev-vdW-DF2, r²SCAN+rVV10, optB88-vdW and RPBE. The precursor's carbon has no sink in the model's main runs, so any that stays shuts the face, and limits the growth by assumption. A lack of deposition by the precursor alone, or a window's upper end, is therefore no sign that it's stable. In the other limit, if its carbon can also become graphite with no barrier, which may be too easy, the precursor alone still stops up to 650 °C in rev-vdW-DF2. Other residues, or fragments that don't reach bare C, can still shut the face, so that is no sign of stability either."}, {"member": "IrCl(CO)3", "note": "Any metal from the precursor by itself grows at this compound face's rates, though it would soon cover the face, so such growth may be false. The precursor's carbon has no sink in the model's main runs, so any that stays shuts the face, and limits the growth by assumption. A lack of deposition by the precursor alone, or a window's upper end, is therefore no sign that it's stable. In the other limit, if its carbon can also become graphite with no barrier, which may be too easy, the precursor alone first goes on depositing at 250 °C in rev-vdW-DF2. Only bare C atoms and chains become graphite, so any other fragments can jam the face, and delay that by over 100 K. IrCl3 (which is assumed to be as volatile as IrI3) leaves as fast as its vapour pressure in the model allows at 575 to 650 °C in r²SCAN+rVV10. That rate is an upper bound, and the pressure can be several powers of ten off, so any etching, onset or end of growth there is unsure. Near or below the simulated amounts of Cl*, DFT's layers rebuild the face or react, so their saturation is unsure, and a real face may go on reacting.", "rev-vdW-DF2": 523.0, "r²SCAN+rVV10": 523.0, "optB88-vdW": 548.0, "RPBE": 473.0}, {"member": "IrCp(CO)2", "note": "With shared crowding, 723 K. The precursor's carbon has no sink in the model's main runs, so any that stays shuts the face, and limits the growth by assumption. A lack of deposition by the precursor alone, or a window's upper end, is therefore no sign that it's stable. In the other limit, if its carbon can also become graphite with no barrier, which may be too easy, the precursor alone first goes on depositing at 475 °C in rev-vdW-DF2. Only bare C atoms and chains become graphite, so any other fragments can jam the face, and delay that by over 100 K.", "rev-vdW-DF2": 748.0, "r²SCAN+rVV10": 773.0, "optB88-vdW": 723.0, "RPBE": 698.0}], "agreement": {"margin": 25.0, "all methods but RPBE": {"on_each_member's_sign": {"agree": 7, "disagree": 0}, "on_each_pair's_order": {"agree": 16, "disagree": 0, "too_close_to_tell": 5}}, "all methods": {"on_each_member's_sign": {"agree": 7, "disagree": 0}, "on_each_pair's_order": {"agree": 16, "disagree": 0, "too_close_to_tell": 5}}, "r²SCAN+rVV10 against rev-vdW-DF2": {"on_each_member's_sign": {"agree": 7, "disagree": 0}, "on_each_pair's_order": {"agree": 17, "disagree": 0, "too_close_to_tell": 4}, "mean_difference": 21.4, "mean_absolute_difference_as_percent_of_the_mean_size": 3.6, "mean_absolute_difference_in_changes_between_members_as_percent_of_their_mean_size": 13.1}, "optB88-vdW against rev-vdW-DF2": {"on_each_member's_sign": {"agree": 7, "disagree": 0}, "on_each_pair's_order": {"agree": 16, "disagree": 0, "too_close_to_tell": 5}, "mean_difference": 10.7, "mean_absolute_difference_as_percent_of_the_mean_size": 3.0, "mean_absolute_difference_in_changes_between_members_as_percent_of_their_mean_size": 19.7}, "RPBE against rev-vdW-DF2": {"on_each_member's_sign": {"agree": 4, "disagree": 0}, "on_each_pair's_order": {"agree": 5, "disagree": 0, "too_close_to_tell": 1}, "mean_difference": -6.25, "mean_absolute_difference_as_percent_of_the_mean_size": 7.9, "mean_absolute_difference_in_changes_between_members_as_percent_of_their_mean_size": 34.9}}}, {"quantity": "the width of the film's window of self-limited growth up to 400 °C, in K (25 for each temperature in it)", "methods_and_checks": ["Our own mean-field simulations of thermal ALD on one face of the film, every 25 °C from 50 to 650 °C, with rate constants from plane-wave DFT: rev-vdW-DF2's structures and vibrations, and each functional's single points. Doses are 10 Pa of the precursor for 2 s and 100 Pa of each co-reactant for 10 s. optB88-vdW is close kin to rev-vdW-DF2, and RPBE has no dispersion, which can give a molecule a false barrier to landing. The model has only the film's own surface and buries free carbon only where a quantity says so, so it can miss the decomposition that ends a real window. It assumes that by-products never return, so that an uphill cycle can run, that a dose of Si or B limits itself, and that just one layer of a compound film can react in a cycle, and mixes freely. It also assumes that H and a co-reactant's own species don't crowd the precursor's, though in DFT's layers they do. Many windows rest on that, so a note gives rev-vdW-DF2's value with shared crowding where it differs. Each cycle has its own list of steps, whose choice can change a carbon-bearing precursor's growth hundreds of times, and decide whether there is any. A full layer can jam, since a step's products need their whole size in it, which can give a false lack of growth. Growth can be very sensitive to those sizes: making one residue 7% smaller cut one cycle's a hundredfold, and giving fragments that differ only in H their own sizes, in place of one, moved some onsets by over 200 K, in several functionals alike. Growth counts as the film's where it's near its composition, the precursor doesn't go on depositing with its residues, and no one foreign solid stays favoured, with over one atom a nm² of its foreign elements on the face, through all the doses (in unlimited growth, the precursor's) of the last cycle, or of most of the last ones where they swing. One usually is after some dose, so a real film may be impure. Growth doesn't count as self-limited where a longer dose of the precursor, or of a co-reactant with Al or Zn, was found to raise the deposit steeply, to several layers. All four functionals put every checked deposition from a halide, a carbonyl or RuO4 too far uphill, by about half of its enthalpy's mean size, so a lack of growth, or etching, may be false even where they agree. This model missed our pass mark against published processes (70% of each outcome right, and temperatures within 50 K, better than guessing their median and 75% in order). So did an earlier version, whose cases guided its changes. It ran at its own doses, on flat faces, and is fitted to no case, but wasn't built blind to any. Growth counted, self-limited or not, at any temperature that the paper tried, unless one foreign solid stayed favoured. The figures are rev-vdW-DF2's. Its new cases are too few for a pass. Of 6 processes that grew the metal, it grew it in 3, but all of those are just old cases with one more dose. In 6 that grew an oxide or a nitride, it grew no metal, but nothing else either. For 7 precursors, its temperatures of decomposition were a mean 219 K from the published ones (42% of the absolute temperature; +162 K with its sign), or 120 K (23%; +40 K) if their carbon can become graphite, against 85 K for guessing their median. Many of the published ones are only upper bounds, and one is disputed. On the old cases, which are no test of the changes, it grew the metal in 19 of the 24 that did (RPBE in 4, and rev-vdW-DF2 in 2 if every adsorbate crowds every other), and wrongly in 3 of the 11 that didn't. It was off by 78 K (16%; +58 K) in 18 lowest reported temperatures of growth, against 47 K for guessing, and by 267 K (50%; +255 K) in 8 of decomposition, or 126 K (24%; +37 K) with graphite, against 86 K. Temperatures outside 50 to 650 °C count as those ends, and without graphite 9 of the 15 precursors didn't decompose below 650 °C. Most of the processes that grew the metal burn the ligands of Ru, Rh or Ir, and none confirms the model's growth from a chloride, or of a silicide or an aluminide. The model also missed our pass mark on published processes for Co, Cu, Ni, Pt, W and four nitrides, with no silicide or aluminide among them. They were listed beforehand, but the model was then changed after runs on closely related cycles, and a few weren't calculated. In rev-vdW-DF2 it grew the metal in 13 of 15 that did (7 if every adsorbate crowds every other, and 4 in RPBE), though two of those were only a Cu precursor's own decomposition. The count stayed at 13 until more of nitrogen's steps were added, which made it 14, but that came after these results had been seen, so the gain is no test. It grew the metal in just 2 of 12 more that had been set aside as poorer tests. It grew a conducting nitride in 2 of 10 that did, and only from 450 °C. Of 28 that gave an oxide, another nitride or nothing, it wrongly grew the conductor in 11 (4 with that crowding), and nothing in 14. With O₂ or O₃ as the only co-reactant, all 12 processes of Co, Cu, Ni and W really gave oxides, but it gave the metal in 7. It was off by a mean 122 K (23% of the absolute temperature; +89 K with its sign) in 11 lowest reported temperatures of growth, most of all on the nitrides, against 79 K for guessing their median. In 11 temperatures of decomposition, many only bounds and none on Cu or Ni, it was off by 264 K (51%; +264 K), or 135 K (26%; +84 K) with graphite, against 66 K. Those figures count as 650 °C the 2 that didn't grow below that, and the 7 that didn't decompose (1 with graphite)."], "members": [{"member": "Ir(C2H4)2Cp", "note": "With shared crowding, 0 K. At 300 °C rev-vdW-DF2 favours solid C after Ir(C2H4)2Cp, by 0.99 eV an atom; and C after AlCl3, by 1.07 eV an atom. The model keeps such atoms on top, for another dose to remove, so a real film may be less pure, or that solid. The precursor's carbon has no sink in the model's main runs, so any that stays shuts the face, and limits the growth by assumption. A lack of deposition by the precursor alone, or a window's upper end, is therefore no sign that it's stable. In the other limit, if its carbon can also become graphite with no barrier, which may be too easy, the precursor alone first goes on depositing at 425 °C in rev-vdW-DF2. Only bare C atoms and chains become graphite, so any other fragments can jam the face, and delay that by over 100 K.", "rev-vdW-DF2": 50.0, "r²SCAN+rVV10": 100.0, "optB88-vdW": 0.0, "RPBE": 0.0}, {"member": "Ir(CH2CHCH2)(CO)3", "note": "Any metal from the precursor by itself grows at this compound face's rates, though it would soon cover the face, so such growth may be false. At 350 to 400 °C in rev-vdW-DF2; 375 to 400 °C in r²SCAN+rVV10; 400 °C in RPBE the deposit rises in step with the precursor's dose, though the precursor alone deposits almost nothing. That run has only the shared steps, and may crowd the precursor's own O, N or Si differently, so either result may be false. The precursor's carbon has no sink in the model's main runs, so any that stays shuts the face, and limits the growth by assumption. A lack of deposition by the precursor alone, or a window's upper end, is therefore no sign that it's stable. In the other limit, if its carbon can also become graphite with no barrier, which may be too easy, the precursor alone first goes on depositing at 275 °C in rev-vdW-DF2. Only bare C atoms and chains become graphite, so any other fragments can jam the face, and delay that by over 100 K. Growth counts as self-limited at 650 °C in optB88-vdW; 625 to 650 °C in RPBE, though it's unlimited at a lower temperature. Only thresholds tell the two apart, so it may still rise in step with the dose.", "rev-vdW-DF2": 0.0, "r²SCAN+rVV10": 0.0, "optB88-vdW": 0.0, "RPBE": 0.0}, {"member": "Ir(CH2CHCH2)3", "note": "With shared crowding, 0 K. The precursor's own deposition leaves 0 K of rev-vdW-DF2's window if its carbon can also become graphite with no barrier. At 350 °C rev-vdW-DF2 favours solid C after Ir(CH2CHCH2)3, by 1.29 eV an atom; and C after AlCl3, by 0.99 eV an atom. The model keeps such atoms on top, for another dose to remove, so a real film may be less pure, or that solid. The precursor's carbon has no sink in the model's main runs, so any that stays shuts the face, and limits the growth by assumption. A lack of deposition by the precursor alone, or a window's upper end, is therefore no sign that it's stable. In the other limit, if its carbon can also become graphite with no barrier, which may be too easy, the precursor alone first goes on depositing at 275 °C in rev-vdW-DF2. Only bare C atoms and chains become graphite, so any other fragments can jam the face, and delay that by over 100 K.", "rev-vdW-DF2": 150.0, "r²SCAN+rVV10": 100.0, "optB88-vdW": 100.0, "RPBE": 0.0}, {"member": "Ir(EtCp)(cod)", "note": "The precursor's carbon has no sink in the model's main runs, so any that stays shuts the face, and limits the growth by assumption. A lack of deposition by the precursor alone, or a window's upper end, is therefore no sign that it's stable. In the other limit, if its carbon can also become graphite with no barrier, which may be too easy, the precursor alone first goes on depositing at 400 °C in rev-vdW-DF2. Only bare C atoms and chains become graphite, so any other fragments can jam the face, and delay that by over 100 K.", "rev-vdW-DF2": 0.0, "r²SCAN+rVV10": 0.0, "optB88-vdW": 0.0, "RPBE": 0.0}, {"member": "Ir(Me-amd)(CO)2", "note": "Any metal from the precursor by itself grows at this compound face's rates, though it would soon cover the face, so such growth may be false. As the precursor lands, a ligand already lets go of much of its hold on the metal, so its binding includes that, and its first barriers aren't those of the whole molecule. Whether a search finds such a form is partly chance, and can make similar precursors' binding differ by over 2 eV. The precursor's carbon has no sink in the model's main runs, so any that stays shuts the face, and limits the growth by assumption. A lack of deposition by the precursor alone, or a window's upper end, is therefore no sign that it's stable. In the other limit, if its carbon can also become graphite with no barrier, which may be too easy, the precursor alone first goes on depositing at 125 °C in rev-vdW-DF2. Only bare C atoms and chains become graphite, so any other fragments can jam the face, and delay that by over 100 K. Growth counts as self-limited at 175 °C in r²SCAN+rVV10, though it's unlimited at a lower temperature. Only thresholds tell the two apart, so it may still rise in step with the dose.", "rev-vdW-DF2": 0.0, "r²SCAN+rVV10": 0.0, "optB88-vdW": 0.0, "RPBE": 0.0}, {"member": "Ir(acac)(CO)2", "note": "With shared crowding, 0 K. At 350 °C, in most or all of the last cycles, rev-vdW-DF2 favours solid C after Ir(acac)(CO)2, by 1.08 eV an atom; and C after AlCl3, by 1.09 eV an atom. The model keeps such atoms on top, for another dose to remove, so a real film may be less pure, or that solid. Any metal from the precursor by itself grows at this compound face's rates, though it would soon cover the face, so such growth may be false. The precursor's carbon has no sink in the model's main runs, so any that stays shuts the face, and limits the growth by assumption. A lack of deposition by the precursor alone, or a window's upper end, is therefore no sign that it's stable. In the other limit, if its carbon can also become graphite with no barrier, which may be too easy, the precursor alone still stops up to 650 °C in rev-vdW-DF2. Other residues, or fragments that don't reach bare C, can still shut the face, so that is no sign of stability either. At 325 to 400 °C in rev-vdW-DF2; 375 °C in r²SCAN+rVV10; 350 to 375 °C in optB88-vdW the cycles don't settle, but swing, and their mean is given. Such swings need the model's uniform layer, and may not be real.", "rev-vdW-DF2": 125.0, "r²SCAN+rVV10": 75.0, "optB88-vdW": 0.0, "RPBE": 0.0}, {"member": "Ir(acac)3", "note": "The precursor's carbon has no sink in the model's main runs, so any that stays shuts the face, and limits the growth by assumption. A lack of deposition by the precursor alone, or a window's upper end, is therefore no sign that it's stable. In the other limit, if its carbon can also become graphite with no barrier, which may be too easy, the precursor alone still stops up to 650 °C in rev-vdW-DF2. Other residues, or fragments that don't reach bare C, can still shut the face, so that is no sign of stability either.", "rev-vdW-DF2": 0.0, "r²SCAN+rVV10": 0.0, "optB88-vdW": 0.0, "RPBE": 0.0}, {"member": "IrCl(CO)3", "note": "Any metal from the precursor by itself grows at this compound face's rates, though it would soon cover the face, so such growth may be false. The precursor's carbon has no sink in the model's main runs, so any that stays shuts the face, and limits the growth by assumption. A lack of deposition by the precursor alone, or a window's upper end, is therefore no sign that it's stable. In the other limit, if its carbon can also become graphite with no barrier, which may be too easy, the precursor alone first goes on depositing at 250 °C in rev-vdW-DF2. Only bare C atoms and chains become graphite, so any other fragments can jam the face, and delay that by over 100 K. IrCl3 (which is assumed to be as volatile as IrI3) leaves as fast as its vapour pressure in the model allows at 575 to 650 °C in r²SCAN+rVV10. That rate is an upper bound, and the pressure can be several powers of ten off, so any etching, onset or end of growth there is unsure. At 75 °C in rev-vdW-DF2, where no growth is given, Ir starts to deposit within 200 more cycles, though perhaps not as the pure film. A functional was run so long at one temperature at most, so growth may start late at others too. Near or below the simulated amounts of Cl*, DFT's layers rebuild the face or react, so their saturation is unsure, and a real face may go on reacting.", "rev-vdW-DF2": 0.0, "r²SCAN+rVV10": 0.0, "optB88-vdW": 0.0, "RPBE": 0.0}, {"member": "IrCp(CO)2", "note": "The precursor's carbon has no sink in the model's main runs, so any that stays shuts the face, and limits the growth by assumption. A lack of deposition by the precursor alone, or a window's upper end, is therefore no sign that it's stable. In the other limit, if its carbon can also become graphite with no barrier, which may be too easy, the precursor alone first goes on depositing at 475 °C in rev-vdW-DF2. Only bare C atoms and chains become graphite, so any other fragments can jam the face, and delay that by over 100 K.", "rev-vdW-DF2": 0.0, "r²SCAN+rVV10": 0.0, "optB88-vdW": 0.0, "RPBE": 0.0}, {"member": "IrF6", "note": "AlF3 or IrF4 leaves as fast as its vapour pressure in the model allows at 375 °C in rev-vdW-DF2; 50 to 75 and 500 to 525 °C in r²SCAN+rVV10; 50 and 425 °C in optB88-vdW; 150 °C in RPBE. That rate is an upper bound, and the pressure can be several powers of ten off, so any etching, onset or end of growth there is unsure. Near or below the simulated amounts of Cl* and F*, DFT's layers rebuild the face or react, so their saturation is unsure, and a real face may go on reacting.", "rev-vdW-DF2": 0.0, "r²SCAN+rVV10": 0.0, "optB88-vdW": 0.0, "RPBE": 0.0}, {"member": "IrH(PF3)4", "note": "AlCl2F or AlF3 leaves as fast as its vapour pressure in the model allows at 175 and 500 to 525 °C in r²SCAN+rVV10; 150 and 425 °C in optB88-vdW. That rate is an upper bound, and the pressure can be several powers of ten off, so any etching, onset or end of growth there is unsure.", "rev-vdW-DF2": 0.0, "r²SCAN+rVV10": 0.0, "optB88-vdW": 0.0, "RPBE": 0.0}], "agreement": {"margin": 25.0, "all methods but RPBE": {"on_each_member's_sign": {"agree": 1, "disagree": 0, "too_close_to_tell": 10}, "on_each_pair's_order": {"agree": 8, "disagree": 0, "too_close_to_tell": 47}}, "all methods": {"on_each_member's_sign": {"agree": 0, "disagree": 0, "too_close_to_tell": 11}, "on_each_pair's_order": {"agree": 0, "disagree": 0, "too_close_to_tell": 55}}, "r²SCAN+rVV10 against rev-vdW-DF2": {"on_each_member's_sign": {"agree": 3, "disagree": 0, "too_close_to_tell": 8}, "on_each_pair's_order": {"agree": 24, "disagree": 0, "too_close_to_tell": 31}, "mean_difference": -4.55, "mean_absolute_difference_as_percent_of_the_mean_size": 46.2, "mean_absolute_difference_in_changes_between_members_as_percent_of_their_mean_size": 50.0}, "optB88-vdW against rev-vdW-DF2": {"on_each_member's_sign": {"agree": 1, "disagree": 0, "too_close_to_tell": 10}, "on_each_pair's_order": {"agree": 9, "disagree": 0, "too_close_to_tell": 46}, "mean_difference": -20.5, "mean_absolute_difference_as_percent_of_the_mean_size": 69.2, "mean_absolute_difference_in_changes_between_members_as_percent_of_their_mean_size": 69.6}, "RPBE against rev-vdW-DF2": {"on_each_member's_sign": {"agree": 0, "disagree": 0, "too_close_to_tell": 11}, "on_each_pair's_order": {"agree": 0, "disagree": 0, "too_close_to_tell": 55}, "mean_difference": -29.5, "mean_absolute_difference_as_percent_of_the_mean_size": 100.0, "mean_absolute_difference_in_changes_between_members_as_percent_of_their_mean_size": 100.0}}}]}